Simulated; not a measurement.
{"formula": "SrRhSn", "space_group": "P4/nmm", "property": "plasma frequency and Fermi velocity", "method": {"name": "r²SCAN+rVV10", "program": "The DFT code and BoltzTraP2 26.3.1", "known_error": "In our tests on 28 metals, its plasma frequencies missed the measured ones by 13% in the median and were mostly too high, most of all in the magnets Fe and FeSn, at 1.7 and 2.6 times the measured."}, "notes": ["BoltzTraP2 interpolated the bands from 147 irreducible k-points. The sums over the Fermi surface are at 300 K, without spin–orbit coupling. The plasma frequency is Drude's, unscreened. All electrons are taken to have one mean free path λ, which isn't calculated. Correlations that make electrons heavier are left out."], "caution": "The crystal's structure or ground state is in some doubt; see the notes after the results.", "values": {"plasma_frequency_eV": 3.41, "rms_fermi_velocity_1e5_m_per_s": 4.27, "resistivity_times_mean_free_path_1e-16_ohm_m2": 19.0, "lowest_plasma_frequency_eV": 3.14, "highest_plasma_frequency_eV": 3.54, "resistivity_times_mean_free_path_along_best_axis_1e-16_ohm_m2": 17.1, "resistivity_times_mean_free_path_along_worst_axis_1e-16_ohm_m2": 24.5}, "structure": {"origin_choice": 2, "cell": {"a": 4.523, "c": 7.453}, "sites": [["Sr", "2c", 0.25, 0.25, 0.3157], ["Rh", "2a", 0.75, 0.25, 0], ["Sn", "2c", 0.25, 0.25, 0.8089]], "relaxed_in": "r²SCAN+rVV10", "starting_structure": "a guess, made by putting other elements into a structure that a learned potential had relaxed, and scaling its cell"}, "ground_state": {"method": "r²SCAN+rVV10", "program": "dft", "energy_above_hull_meV_per_atom": 17, "magnetic_order": "none"}, "notes_on_the_results": {"notes": ["The plasma frequency is 3.54 eV in the ab plane and 3.14 along c, with a root mean square of 3.41. On their own k-mesh, these sums have 0.62 states per eV and atom at the Fermi level.", "The resistivity times λ is 17.1 × 10⁻¹⁶ Ω m² in the ab plane and 24.5 along c, with a harmonic mean of 19.0.", "The remaining notes are on the crystal's structure and ground state.", "The crystal's relaxation moved far from the starting structure.", "The crystal's strongest bonds, judged by their lengths, formed layers before its relaxation, and now form a three-dimensional network."]}, "run_times": {"this_property": ["r²SCAN+rVV10 single point with band energies (6 atoms, 294 k-points, bands at 63 k-points): 16 s on 4 vCPUs (AMD EPYC).", "r²SCAN+rVV10 single point with band energies, 2 runs (6 atoms, 294 k-points): 9 s (bands at 147 k-points) and 12 s (bands at 320 k-points) on 16 vCPUs (AMD EPYC).", "BoltzTraP2, band interpolation and Boltzmann transport, 2 runs (6 atoms, 6 bands): 3 s (63 irreducible k-points) and 4 s (147 irreducible k-points) on 4 vCPUs (AMD EPYC).", "Together these used 7.1 vCPU-minutes."]}}